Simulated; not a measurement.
{"series": "Competing phases: a (001) superlattice of rutile TiO₂ and another oxide, with 3 and 3 planes of cations in turn, stress-free", "what_changes": "that oxide", "about": "These values are gathered from the members' own records, and the series may have further members that aren't given here. A pair of members is compared in the methods that have both. The methods disagree on it if two put it in opposite orders, each by more than any stated margin, and it's otherwise too close to tell if one is within that margin. Signs are counted likewise. A percentage is null where the mean size is within the margin. Agreement between methods doesn't show that they're right.", "quantities": [{"quantity": "its energy over the compounds into which it could split, in meV per formula unit", "methods_and_checks": ["DFT in VASP at 0 K, in small ordered cells, from structures that the learned potential PET-MAD proposed. Each functional has its own relaxations, but for HSE06, which is on the r²SCAN+rVV10 structures. For such cells it has no check against measurements."], "members": [{"member": "GeO₂", "r²SCAN+rVV10": 96.8, "PBEsol": 91.6, "LDA": 98.7, "HSE06": 97.2}, {"member": "SnO₂", "r²SCAN+rVV10": 77.7, "PBEsol": 80.6, "LDA": 87.2, "HSE06": 79.6}], "agreement": {"margin": 1.5, "all methods": {"on_each_member's_sign": {"agree": 2, "disagree": 0}, "on_each_pair's_order": {"agree": 1, "disagree": 0}}, "PBEsol against r²SCAN+rVV10": {"on_each_member's_sign": {"agree": 2, "disagree": 0}, "on_each_pair's_order": {"agree": 1, "disagree": 0}, "mean_difference": -1.15, "mean_absolute_difference_as_percent_of_the_mean_size": 4.6, "mean_absolute_difference_in_changes_between_members_as_percent_of_their_mean_size": 42.4}, "LDA against r²SCAN+rVV10": {"on_each_member's_sign": {"agree": 2, "disagree": 0}, "on_each_pair's_order": {"agree": 1, "disagree": 0}, "mean_difference": 5.7, "mean_absolute_difference_as_percent_of_the_mean_size": 6.5, "mean_absolute_difference_in_changes_between_members_as_percent_of_their_mean_size": 39.8}, "HSE06 against r²SCAN+rVV10": {"on_each_member's_sign": {"agree": 2, "disagree": 0}, "on_each_pair's_order": {"agree": 1, "disagree": 0}, "mean_difference": 1.15, "mean_absolute_difference_as_percent_of_the_mean_size": 1.3, "mean_absolute_difference_in_changes_between_members_as_percent_of_their_mean_size": 7.9}}}]}